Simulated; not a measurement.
{"material": "Pm-3m FeNi₃(111) on P6₃/mmc LiNbO₂(0001)", "family": "metals on semiconductors and insulators", "design": {"substrate": "LiNbO2", "film": "FeNi3", "fit": 1}, "method": "One abrupt interface between two stoichiometric slabs in vacuum, at 0 K, with the film strained to the substrate. Each crystal was relaxed beforehand in r²SCAN+rVV10 in VASP. The learned potential PET-MAD ranked its faces and endings, and with D3 chose the arrangement, and but for a ferromagnet set the film's thinning and inner displacements and each slab's far face, which DFT holds as they are. r²SCAN+rVV10 in our DFT code (PAW, 480 eV, dipole correction) relaxed up to 6 Å on each side of the interface, and the same atoms of each slab alone, for up to three pairs of endings. The values are those of the pair with the highest work of separation less what its two cuts cost in the potential. Band edges are those of the unstrained bulk crystals in HSE06, plus any spin–orbit shift from r²SCAN in VASP, lined up by the atoms' potentials in each slab's middle, and followed to the interface along any field there.", "check_against_measurements": {"summary": "The barriers were compared with published measurements on 249 pairs, whatever face was measured and with a pair's two barriers related by its measured gap, and were 0.45 eV off for electrons and 0.53 for holes (root mean square), with the largest misses on wide gaps. Their differences between two substrates under one metal beat predicting none, though for electrons only narrowly without the gaps of over 5 eV, but those between two metals on one substrate didn't: they were 0.44 eV off against 0.38, though 70% of those measured at 0.2 eV or more had the right sign. The works were compared with those of 62 pairs, mostly from liquid drops on ceramics or glass and then raised by 28% (the median by which the solid metals' calculated surface energies exceed their liquids' measured surface tensions), and were 0.76 J/m² too high on average, most of all on nitrides, SiC and diamond, and their differences were worse than predicting none (1.04 against 0.54 J/m²). The dipole is unchecked. Where two metals' barriers were calculated to differ by 0.65 eV or more, the measured difference was typically a third of that, so a ranking of metals is the calculation's, and may not hold in real contacts. The 25 electron barriers that were calculated at 0.6 eV or less, with 1.5 eV or more for holes, were 0.5 eV too low on average. About a fifth of the library was added after this comparison: most of its magnets, ordered alloys and semimetals, every crystal of over 24 atoms, and those with Pr, Nd or a noble gas. Eleven electron barriers with those metals, seven of them Cr's, were then 0.77 eV off, or 0.43 without Cr on BN, which was 2.2 eV too low. Three more were stopped unfinished.", "properties": {"electron barrier": {"bar": "missed, with an error in a change of substrate of 0.63 eV, against a bar of 0.40 and 1.31 for predicting no change", "least_change_taken_as_resolved": "0.65 eV"}, "hole barrier": {"bar": "missed, with an error in a change of substrate of 0.80 eV, against a bar of 0.40 and 1.71 for predicting no change", "least_change_taken_as_resolved": "0.8 eV"}}, "failed": {"a barrier's change between two metals on one substrate": "an error of 0.44 eV, against a bar of 0.40 and 0.38 for predicting no change", "work of separation": "an error in a change of 1.04 J/m², against a bar of 0.45 and 0.54 for predicting no change"}}, "known_limit": "Against measurements of liquid metals on crystals with a gap, this method's works of separation did worse than predicting no change. They are those of ideal, clean faces, and can be many times the measured ones, above all on diamond, SiC and nitrides.", "warnings": ["Nothing tests whether the two crystals would react, or whether this interface could be grown. Other faces, endings or oxygen contents can give very different values."], "caution": "Some of these results are doubtful; see the notes after them.", "substrate": {"formula": "LiNbO2", "space_group": "P6_3/mmc", "lattice_lengths_A": [2.896, 2.896, 10.366], "face": "(0001)", "cells_in_the_ending": 2, "outer_planes_before_relaxing": "Li, O₂ at 1.3 Å, Nb₂ at 2.6 Å", "hse06_gap_eV": 2.36, "spin_orbit_coupling_included": true, "bare_ionisation_energy_eV": 1.8, "bare_electron_affinity_eV": -0.56}, "film": {"formula": "FeNi3", "space_group": "Pm-3m", "lattice_lengths_A": [3.505, 3.505, 3.505], "face": "(111)", "cells_in_the_ending": 1, "outer_planes_before_relaxing": "FeNi₃, FeNi₃ at 2.0 Å", "bare_work_function_eV": 5.09}, "fit": "2 cells of FeNi₃(111) on 6 of LiNbO₂(0001), with [10-1] along [01-10], in 43.6 Å² and 144 atoms; the film is strained by +1.2% and +1.2% in the plane and −1.3% along its normal", "values": {"electron_barrier_eV": 2.21, "hole_barrier_eV": 0.15, "work_of_separation_J_per_m2": 1.03, "shortest_distance_across_A": 2.58, "interface_dipole_eV": 3.45}, "standard_errors": {"electron_barrier_eV": 0.2, "hole_barrier_eV": 0.2}, "definitions": {"electron_barrier_eV": "The substrate's conduction edge less the Fermi level.", "hole_barrier_eV": "The Fermi level less the substrate's valence edge.", "work_of_separation_J_per_m2": "The energy to part the interface into two relaxed slabs, with the film still strained.", "shortest_distance_across_A": "The shortest distance between an atom of the substrate and one of the film.", "interface_dipole_eV": "How far joining raises the film's levels against the substrate's, from where a common vacuum level puts them.", "standard_errors": "Rough allowances for tied endings, a field in a slab or charge in r²SCAN's bands. They aren't statistical, and leave out the method's own error."}, "search": ["the learned potential PET-MAD, with D3's dispersion, relaxed 32 placings, and has a work of separation of 1.38 J/m² for this one", "LiNbO₂(0001) is made neutral by a partly filled outer plane, and ends, before relaxing and in 2 cells of its face, in Li, O₂ at 1.3 Å, Nb₂ at 2.6 Å", "FeNi₃ ends, before relaxing and in one cell of its face, in FeNi₃, FeNi₃ at 2.0 Å", "the potential has no spin, and was given Cr in place of Fe", "in the search, ferromagnetic FeNi₃ kept its bulk's structure throughout"], "other_endings": [], "bonding": "shortest distance across 2.58 Å (Ni–Li, the film's atom first); contacts within 1.17 times their covalent radii and 0.7 Å of both atoms' shortest: Ni–Li 6.9 per nm² at 2.58–2.66 Å, Fe–Li 4.6 per nm² at 2.89–3.03 Å", "structure": {"cell_A": [[-4.344, -2.508, 0.0], [4.344, -7.524, 0.0], [0.0, 0.0, 46.08]], "symbols": "Li O O Nb Nb O O Li Li O O Nb Nb O O Li Li O O Nb Nb O O Li Li O O Nb Nb O O Li Li O O Nb Nb O O Li Li O O Nb Nb O O Li Li O O Nb Nb O O Li Li O O Nb Nb O O Li Li O O Nb Nb O O Li Li O O Nb Nb O O Li Li O O Nb Nb O O Li Li O O Nb Nb O O Li Fe Ni Ni Ni Fe Ni Ni Ni Fe Ni Ni Ni Fe Ni Ni Ni Fe Ni Ni Ni Fe Ni Ni Ni Fe Ni Ni Ni Fe Ni Ni Ni Fe Ni Ni Ni Fe Ni Ni Ni Fe Ni Ni Ni Fe Ni Ni Ni", "substrate_atoms": 96, "positions_from_the_learned_potential_A": [[-1.4, -7.5, 6.77], [1.48, -4.16, 7.6], [-0.02, -6.7, 7.67], [-0.01, -3.35, 8.92], [-1.44, -5.85, 8.99], [1.44, -4.19, 10.26], [0.02, -6.68, 10.3], [2.9, -5.02, 11.54], [0.01, -5.01, 11.53], [0.0, -3.34, 12.8], [-1.45, -5.85, 12.8], [1.45, -4.18, 14.13], [0.0, -6.69, 14.13], [0.0, -3.34, 15.45], [-1.45, -5.85, 15.45], [-1.45, -7.52, 16.72], [0.0, -5.02, 16.72], [1.45, -4.18, 17.98], [0.0, -6.69, 17.98], [0.0, -3.34, 19.31], [-1.45, -5.85, 19.31], [1.45, -4.18, 20.63], [0.0, -6.69, 20.63], [2.89, -5.02, 21.92], [0.01, -5.02, 21.91], [0.01, -3.34, 23.16], [-1.46, -5.86, 23.14], [1.45, -4.17, 24.51], [-0.01, -6.69, 24.46], [-0.03, -3.36, 25.76], [-1.43, -5.83, 25.72], [-0.06, -5.02, 26.95], [-2.85, -4.99, 6.77], [0.03, -1.66, 7.6], [-1.47, -4.19, 7.67], [-1.46, -0.84, 8.92], [-2.88, -3.34, 8.99], [-0.01, -1.68, 10.26], [-1.43, -4.17, 10.3], [1.45, -2.51, 11.54], [-1.44, -2.5, 11.53], [-1.45, -0.84, 12.8], [-2.9, -3.34, 12.8], [0.0, -1.67, 14.13], [-1.45, -4.18, 14.13], [-1.45, -0.84, 15.45], [-2.9, -3.34, 15.45], [-2.9, -5.02, 16.72], [-1.45, -2.51, 16.72], [0.0, -1.67, 17.98], [-1.45, -4.18, 17.98], [-1.45, -0.84, 19.31], [-2.9, -3.34, 19.31], [0.0, -1.67, 20.63], [-1.45, -4.18, 20.63], [1.44, -2.51, 21.92], [-1.44, -2.51, 21.91], [2.9, -8.35, 23.17], [-2.91, -3.35, 23.13], [0.01, -1.66, 24.5], [-1.46, -4.18, 24.46], [2.86, -8.37, 25.77], [-2.86, -3.32, 25.73], [-1.37, -2.47, 26.97], [-4.3, -2.49, 6.77], [2.93, -6.67, 7.6], [-2.92, -1.68, 7.67], [1.44, -5.86, 8.92], [0.01, -8.36, 8.99], [2.88, -6.7, 10.26], [-2.88, -1.66, 10.3], [0.0, -0.01, 11.54], [1.46, -7.52, 11.53], [1.45, -5.85, 12.8], [0.0, -8.36, 12.8], [2.9, -6.69, 14.13], [1.45, -9.2, 14.13], [1.45, -5.85, 15.45], [0.0, -8.36, 15.45], [0.0, 0.0, 16.72], [1.45, -7.52, 16.72], [2.9, -6.69, 17.98], [1.45, -9.2, 17.98], [1.45, -5.85, 19.31], [0.0, -8.36, 19.31], [2.9, -6.69, 20.63], [1.45, -9.2, 20.63], [4.33, -7.52, 21.92], [1.45, -7.52, 21.91], [1.45, -5.84, 23.17], [-0.02, -8.37, 23.14], [2.9, -6.68, 24.51], [1.44, -9.2, 24.46], [1.4, -5.87, 25.79], [0.02, -8.34, 25.72], [1.33, -7.59, 26.97], [-1.29, -5.78, 39.31], [0.88, -2.01, 39.31], [0.88, -4.52, 39.31], [-1.29, -3.27, 39.31], [0.16, -3.27, 37.32], [2.33, -4.52, 37.32], [-2.02, -4.52, 37.32], [0.16, -5.78, 37.32], [1.6, -5.78, 35.32], [-0.57, -4.52, 35.32], [-0.57, -7.03, 35.32], [1.6, -3.27, 35.32], [-1.29, -5.78, 33.32], [0.88, -2.01, 33.32], [0.88, -4.52, 33.32], [-1.29, -3.27, 33.32], [0.16, -3.27, 31.33], [2.33, -4.52, 31.33], [-2.02, -4.52, 31.33], [0.16, -5.78, 31.33], [1.6, -5.78, 29.33], [-0.57, -4.52, 29.33], [-0.57, -2.01, 29.33], [1.6, -3.27, 29.33], [-1.29, -0.76, 39.31], [0.88, -7.03, 39.31], [-3.46, -2.01, 39.31], [3.05, -5.78, 39.31], [0.16, -8.28, 37.32], [-2.02, -2.01, 37.32], [2.33, -7.03, 37.32], [0.16, -0.76, 37.32], [-2.74, -3.27, 35.32], [3.78, -7.03, 35.32], [-0.57, -2.01, 35.32], [1.6, -8.28, 35.32], [-1.29, -0.76, 33.32], [0.88, -7.03, 33.32], [-3.46, -2.01, 33.32], [3.05, -5.78, 33.32], [0.16, -8.28, 31.33], [-2.02, -2.01, 31.33], [2.33, -7.03, 31.33], [0.16, -0.76, 31.33], [-2.74, -3.27, 29.33], [3.78, -7.03, 29.33], [-0.57, -7.03, 29.33], [1.6, -8.28, 29.33]], "relaxed_positions_A": [[-1.4, -7.5, 6.77], [1.48, -4.16, 7.6], [-0.02, -6.7, 7.67], [-0.01, -3.35, 8.92], [-1.44, -5.85, 8.99], [1.44, -4.19, 10.26], [0.02, -6.68, 10.3], [2.9, -5.02, 11.54], [0.01, -5.01, 11.53], [0.0, -3.34, 12.8], [-1.45, -5.85, 12.8], [1.45, -4.18, 14.13], [0.0, -6.69, 14.13], [0.0, -3.34, 15.45], [-1.45, -5.85, 15.45], [-1.45, -7.52, 16.72], [0.0, -5.02, 16.72], [1.45, -4.18, 17.98], [0.0, -6.69, 17.98], [0.0, -3.34, 19.31], [-1.45, -5.85, 19.31], [1.45, -4.18, 20.63], [0.0, -6.69, 20.63], [2.89, -5.02, 21.91], [0.01, -5.01, 21.9], [0.01, -3.34, 23.18], [-1.46, -5.86, 23.16], [1.45, -4.17, 24.52], [-0.01, -6.69, 24.47], [-0.04, -3.36, 25.78], [-1.42, -5.83, 25.73], [-0.05, -5.03, 26.9], [-2.85, -4.99, 6.77], [0.03, -1.66, 7.6], [-1.47, -4.19, 7.67], [-1.46, -0.84, 8.92], [-2.88, -3.34, 8.99], [-0.01, -1.68, 10.26], [-1.43, -4.17, 10.3], [1.45, -2.51, 11.54], [-1.44, -2.5, 11.53], [-1.45, -0.84, 12.8], [-2.9, -3.34, 12.8], [0.0, -1.67, 14.13], [-1.45, -4.18, 14.13], [-1.45, -0.84, 15.45], [-2.9, -3.34, 15.45], [-2.9, -5.02, 16.72], [-1.45, -2.51, 16.72], [0.0, -1.67, 17.98], [-1.45, -4.18, 17.98], [-1.45, -0.84, 19.31], [-2.9, -3.34, 19.31], [0.0, -1.67, 20.63], [-1.45, -4.18, 20.63], [1.44, -2.51, 21.91], [-1.44, -2.5, 21.9], [2.9, -8.35, 23.18], [-2.91, -3.35, 23.16], [0.01, -1.66, 24.51], [-1.46, -4.18, 24.46], [2.85, -8.38, 25.78], [-2.86, -3.32, 25.73], [-1.42, -2.49, 26.9], [-4.3, -2.49, 6.77], [2.93, -6.67, 7.6], [-2.92, -1.68, 7.67], [1.44, -5.86, 8.92], [0.01, -8.36, 8.99], [2.88, -6.7, 10.26], [-2.88, -1.66, 10.3], [0.0, -0.01, 11.54], [1.46, -7.52, 11.53], [1.45, -5.85, 12.8], [0.0, -8.36, 12.8], [2.9, -6.69, 14.13], [1.45, -9.2, 14.13], [1.45, -5.85, 15.45], [0.0, -8.36, 15.45], [0.0, 0.0, 16.72], [1.45, -7.52, 16.72], [2.9, -6.69, 17.98], [1.45, -9.2, 17.98], [1.45, -5.85, 19.31], [0.0, -8.36, 19.31], [2.9, -6.69, 20.63], [1.45, -9.2, 20.63], [4.33, -7.53, 21.91], [1.45, -7.52, 21.9], [1.45, -5.85, 23.18], [-0.01, -8.36, 23.16], [2.9, -6.68, 24.52], [1.44, -9.2, 24.47], [1.4, -5.87, 25.79], [0.02, -8.34, 25.72], [1.38, -7.57, 26.9], [-1.28, -5.79, 39.34], [0.89, -2.02, 39.34], [0.89, -4.53, 39.34], [-1.28, -3.28, 39.34], [0.16, -3.28, 37.34], [2.34, -4.53, 37.34], [-2.01, -4.53, 37.34], [0.16, -5.79, 37.34], [1.61, -5.79, 35.35], [-0.56, -4.53, 35.35], [-0.56, -7.04, 35.35], [1.61, -3.28, 35.35], [-1.29, -5.78, 33.34], [0.88, -2.02, 33.34], [0.88, -4.52, 33.33], [-1.29, -3.27, 33.34], [0.16, -3.26, 31.3], [2.33, -4.52, 31.32], [-2.02, -4.52, 31.33], [0.15, -5.78, 31.33], [1.6, -5.78, 29.34], [-0.57, -4.5, 29.37], [-0.56, -2.02, 29.37], [1.6, -3.27, 29.33], [-1.28, -0.77, 39.34], [0.89, -7.04, 39.34], [-3.46, -2.02, 39.34], [3.06, -5.79, 39.34], [0.16, -8.3, 37.34], [-2.01, -2.02, 37.34], [2.34, -7.04, 37.34], [0.16, -0.77, 37.34], [-2.73, -3.28, 35.35], [3.78, -7.04, 35.35], [-0.56, -2.02, 35.35], [1.61, -8.3, 35.35], [-1.29, -0.76, 33.34], [0.88, -7.03, 33.33], [-3.47, -2.01, 33.34], [3.06, -5.78, 33.33], [0.15, -8.28, 31.28], [-2.02, -2.01, 31.35], [2.33, -7.02, 31.33], [0.16, -0.75, 31.33], [-2.74, -3.27, 29.34], [3.78, -7.02, 29.32], [-0.55, -7.03, 29.32], [1.61, -8.3, 29.37]], "largest_force_eV_per_A": 0.032}, "notes_on_the_results": {"warnings": ["Alone, the slab of LiNbO₂ has states deep in its gap, as a face that isn't fully reconstructed does. Its bare levels, the dipole and the work may therefore be far from a real surface's.", "The Fermi level has reached r²SCAN's own valence band, whose carriers hold it back, so the barriers are less sure. The edges are read just behind the relaxed atoms."]}, "run_times": ["structure search with the learned potential PET-MAD and D3 (144 atoms): 355 s on 16 vCPUs (AMD EPYC).", "r²SCAN+rVV10 potentials and edges of a bulk crystal in our DFT code (8 atoms): 8 s on 16 vCPUs (AMD EPYC).", "HSE06 band edges of a bulk crystal in our DFT code (8 atoms): 5 s on 16 vCPUs (AMD EPYC).", "r²SCAN+rVV10 relaxation of a slab in our DFT code, 2 runs (48 to 144 atoms): 74 to 889 s each on 16 vCPUs (AMD EPYC).", "r²SCAN+rVV10 single point of a slab in our DFT code (144 atoms): 729 s on 60 vCPUs (AMD EPYC).", "r²SCAN+rVV10 relaxation of a slab in our DFT code (96 atoms): 189 s on 16 vCPUs (AMD EPYC).", "r²SCAN+rVV10 single point of a slab in our DFT code (96 atoms): 212 s on 16 vCPUs (AMD EPYC).", "r²SCAN+rVV10 single point of a slab in our DFT code (48 atoms): 167 s on 16 vCPUs (AMD EPYC)."]}